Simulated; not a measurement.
{"property": "local vibrational modes of a defect", "host": "orthorhombic Si₂N₂O", "formula": "Si2N2O", "defect": "Al on a site of Si paired with a vacancy of O", "symbol": "Al_Si–v_O", "charge": "-1", "space_group_of_the_host": "Cmc2_1", "series": ["Local modes of Al on a site of Si paired with another defect, in orthorhombic Si₂N₂O", "Local modes of Al_Si–v_O in orthorhombic Si₂N₂O, by charge", "Local modes of Al_Si–v_O(-1) across hosts"], "method": "Every value is calculated by DFT, and not measured, in the plane-wave PAW program VASP 6.6.1, and is in the meta-GGA r²SCAN unless it's under another method's name. The cell has 80 sites, on the lattice of r²SCAN in our DFT code, with one mean-value k-point, a cutoff of 500 eV and the PAW files Al, N_GW_new, O_GW_new and Si. Its charge has a uniform background, and its forces no correction for that. Each run began with a rough one in PBEsol, from neutral atoms, whose mismatch in charge can set off a BRMIX warning there. The form and spin that it starts from were the lowest at this charge in HSE06, in a search of many sites, shapes and spins in our DFT code, on an earlier build, in which this charge is stable for some Fermi levels. That leaves out states whose carrier spreads into the host's bands. Such a search misses a lower form in about 4% of cases. r²SCAN relaxed that start, and moved the light atom (Al#1) by ±0.02 Å along three axes. The other force constants began as the perfect supercell's in r²SCAN, with guessed springs for new bonds. Those that a local mode needs were then calculated, by further moves along it, until at least 95% of it lay along calculated moves. That analysis is by our own code. To compare methods, the screened hybrid HSE06 and the GGAs PBEsol and RPBE were each set to relax the defect in that cell, and to move it there along the highest of those modes, up to three (only the highest of a degenerate set), allowing for a small change in their shape. All keep that one lattice. Each method's own would change its values. There is no dispersion term, spin–orbit coupling, temperature or zero-point expansion of the lattice.", "lab_check": "For modes of heavier atoms, r²SCAN passed a check against 45 measured lines in semiconductors, with none in an oxide. It found no mode for one. Its harmonic values of the rest were 2.0% off on average and 9% at worst, and its changes between defects in one host were 8% off, with the right sign in 269 of the 270 that were over 3%. HSE06 was about 2% off, and PBEsol and RPBE 3 to 4% too low. Over both H and heavier atoms, 45 isotope shifts were 4.6% off. Most of the measured lines were read in abstracts, reviews and tables, and no mode in a gap of the host's bands was among them.", "known_error": "In 95 defects in oxides, nitrides and other crystals with wide gaps, a cell of about twice this size changed local modes by 0.5% on average and 2.6% at most, but for one that relaxed otherwise. A 2×2×2 k-mesh changed those of about 120 defects by 0.2% on average and 3% at most. Harder PAW files at 950 eV changed 115 defects' modes by 0.5% on average and 7% at most. Moving every atom changed three defects' by at most 0.2%. A mode near a band's edge can count as local in one cell and not in another, and one can be missed if it's weakly localised, above all in a gap, or if it lies mostly on a displaced neighbour. Under 1,000 cm⁻¹ HSE06's values, which come from its forces, are now and then rough. ", "definitions": "A local mode here lies outside the perfect crystal's phonon bands (over 1% above their top, or in a gap and 2.5% clear of them), and has at least 30% of its kinetic energy on the light atoms and their neighbours. The defect's other atoms may have modes of their own, which are given apart, and only where they were calculated and lie over 2% above the bands. The point group is that of the atoms within about 3 Å of the defect, to 0.05 Å. Modes that it makes degenerate are given as one, at their mean, since the cell's shape and its k-points can split them, and can lower the point group too. Wavenumbers are harmonic unless they're called anharmonic, and are for each element's commonest isotope. Whether a mode shows in infrared absorption or Raman scattering isn't calculated. A light atom's force constants and own wavenumbers are with every other atom held, along its three principal axes, and aren't lines of a spectrum. Its quartiles are those of the wavenumbers among which its kinetic energy along that axis is shared once all atoms move. Inside the host's bands these are rough, since they rest mostly on the perfect crystal's force constants, and are no sharp lines. A small v is a vacancy.", "structure_in_r²SCAN": {"shape": "One Al lies 0.30 Å from a 4-fold site of Si, with 3 N at 1.85 to 1.87 Å. A 2-fold site of O is empty, 1.33 Å from the Al.", "point_group": "C1", "atoms_Å": {"Al#1": "0.000 0.000 0.000", "N#2": "0.566 -0.153 -1.758", "N#3": "1.117 1.266 0.791", "N#4": "0.580 -1.600 0.776", "Si#5": "0.295 -1.675 -2.440", "Si#6": "1.556 1.047 -2.413"}, "largest_force_left_eV/Å": 0.009}, "electrons_in_r²SCAN": {"net_spin_μB": 0, "least_gap_within_one_spin_at_the_k_point_eV": 4.95, "energies_of_other_net_spins_above_it_unrelaxed_eV": {"2 μB": 4.27}}, "top_of_the_host's_phonon_bands_in_r²SCAN": "1209 cm⁻¹, from the force constants of a perfect cell of 160 sites. Those lack the long-range field of the longest longitudinal optical waves, which may lie higher, or in a gap. Without that field a gap among the optical bands can also close, and a mode in it then isn't listed.", "local_modes": [{"r²SCAN_wavenumber_cm⁻¹": 867, "degeneracy": 1, "lies": "in the gap between the host's phonon bands, from 768 to 890 cm⁻¹", "motion": "It's mostly a motion of other atoms, with under a tenth of its kinetic energy on Al#1.", "shares_of_its_kinetic_energy": {"N#4": 0.23, "N#3": 0.2, "N#2": 0.16, "Al#1": 0.03, "Si#5": 0.03, "Si#6": 0.02}, "moves_for_a_longest_of_1": {"Al#1": "-0.01 -0.23 -0.14", "N#2": "-0.27 0.23 0.76", "N#3": "0.55 0.65 0.41", "N#4": "-0.35 0.79 -0.50", "Si#5": "-0.01 -0.21 -0.16", "Si#6": "0.13 0.10 -0.15"}, "changes_of_bonds_with_those_moves": {"Al#1–N#2": -0.97, "Al#1–N#3": 1.17, "Al#1–N#4": -1.13}, "by_method_cm⁻¹": {"r²SCAN": 867, "HSE06": 870, "PBEsol": 856, "RPBE": 852}, "methods'_range_as_%_of_their_mean": 2.1}, {"r²SCAN_wavenumber_cm⁻¹": 854, "degeneracy": 1, "lies": "in the gap between the host's phonon bands, from 768 to 890 cm⁻¹", "motion": "It's mostly a motion of other atoms, with under a tenth of its kinetic energy on Al#1.", "shares_of_its_kinetic_energy": {"N#2": 0.34, "N#4": 0.24, "Si#5": 0.07, "Si#6": 0.06, "Al#1": 0.04}, "moves_for_a_longest_of_1": {"Al#1": "-0.01 -0.09 0.22", "N#2": "0.38 -0.19 -0.91", "N#4": "-0.28 0.65 -0.45", "Si#5": "-0.03 0.25 0.19", "Si#6": "-0.20 -0.14 0.18"}, "changes_of_bonds_with_those_moves": {"Al#1–N#2": 1.2, "Al#1–N#4": -1.0}, "by_method_cm⁻¹": {"r²SCAN": 854, "HSE06": 857, "PBEsol": 844, "RPBE": 839}, "methods'_range_as_%_of_their_mean": 2.1}], "light_atoms_in_r²SCAN": [{"atom": "Al#1", "neighbours_Å": {"N#2": 1.853, "N#3": 1.865, "N#4": 1.871}, "principal_axes": [{"axis": "0.07 0.20 0.98", "force_constant_eV/Å²": 23.2, "own_wavenumber_cm⁻¹": 484, "quartiles_cm⁻¹": [300, 410, 620]}, {"axis": "0.28 0.94 -0.22", "force_constant_eV/Å²": 20.9, "own_wavenumber_cm⁻¹": 459, "quartiles_cm⁻¹": [310, 380, 570]}, {"axis": "0.96 -0.29 -0.01", "force_constant_eV/Å²": 15.2, "own_wavenumber_cm⁻¹": 391, "quartiles_cm⁻¹": [250, 330, 470]}]}], "bonds_by_method_Å": {"mean from Al#1 to N#2, N#3 and N#4": {"r²SCAN": 1.863, "HSE06": 1.862, "PBEsol": 1.864, "RPBE": 1.869}}, "host_crystal": {"primitive_cell_Å": ["0.0000 0.0000 4.8559", "4.4423 2.7505 0.0000", "-4.4423 2.7505 0.0000"], "supercell_matrices": {"80 sites": [[0, 2, 0], [1, -1, -2], [-2, 1, 0]]}}, "run_times": ["r²SCAN relaxation, force constants and local modes, in VASP, in the small cell (79 atoms): 2,282 s on 16 vCPUs (AMD EPYC).", "HSE06 relaxation and displacements, in VASP, in the small cell (79 atoms): 916 s on 32 vCPUs (AMD EPYC).", "PBEsol relaxation and displacements, in VASP, in the small cell (79 atoms): 337 s on 16 vCPUs (Intel Xeon).", "RPBE relaxation and displacements, in VASP, in the small cell (79 atoms): 458 s on 16 vCPUs (Intel Xeon).", "r²SCAN single point at another spin, in VASP, in the small cell (79 atoms): 161 s on 16 vCPUs (AMD EPYC)."]}